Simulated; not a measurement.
{"formula": "Au2B2SeS3", "space_group": "C2", "property": "Raman spectrum", "method": {"name": "harmonic modes at Γ, from force constants, Born charges and Raman tensors by perturbation theory in r²SCAN, with Placzek's formula for a powder's areas at 532 nm and 300 K, off resonance", "program": "The DFT code, with our own scripts for the modes, their symmetries and their areas", "known_error": "In our tests on 40 insulators, half of 110 measured Raman lines were met within 1.4%, and nine in ten within 7%; none of those crystals had an imaginary mode at Γ."}, "notes": ["Strongest means of largest area. Widths aren't calculated, and a narrow line may stand taller.", "A mode whose frequency is imaginary or zero has no Raman strength.", "Only a few kinds of bond are examined in naming a mode's motion, so it may also stretch others.", "A negative frequency is an imaginary one.", "Stability away from Γ wasn't calculated.", "The values leave out spin–orbit coupling.", "The remaining notes are on the crystal's structure and ground state.", "The gap in r²SCAN is typically 20 to 30% too narrow, by our tests.", "With spin–orbit coupling a gap in r²SCAN is usually too narrow, so it needn't be nearer the real one than the gap without."], "caution": "Some of these results are doubtful; see the notes after them.", "values": {"lines_allowed_by_symmetry": 21, "strongest_line_cm-1": null, "strongest_line_percent_of_area": null, "strongest_line_efficiency_1e-9_per_cm_per_sr": null, "total_efficiency_1e-9_per_cm_per_sr": null, "lines": [{"frequency_cm-1": -24, "symmetry": "B", "area_percent_of_strongest": null, "kinetic_energy_and_motion": "Au 73%"}, {"frequency_cm-1": 54, "symmetry": "B", "area_percent_of_strongest": null, "kinetic_energy_and_motion": "Au 50%, S 22%, Se 20%"}, {"frequency_cm-1": 56, "symmetry": "A", "area_percent_of_strongest": null, "kinetic_energy_and_motion": "Au 93%"}, {"frequency_cm-1": 64, "symmetry": "A", "area_percent_of_strongest": null, "kinetic_energy_and_motion": "Au 98%"}, {"frequency_cm-1": 106, "symmetry": "A", "area_percent_of_strongest": null, "kinetic_energy_and_motion": "Au 35%, Se 31%, S 28%"}, {"frequency_cm-1": 122, "symmetry": "B", "area_percent_of_strongest": null, "kinetic_energy_and_motion": "S 37%, Au 32%, Se 19%"}, {"frequency_cm-1": 204, "symmetry": "B", "area_percent_of_strongest": null, "kinetic_energy_and_motion": "Se 47%, S 41%"}, {"frequency_cm-1": 231, "symmetry": "A", "area_percent_of_strongest": null, "kinetic_energy_and_motion": "S 58%, Se 34%"}, {"frequency_cm-1": 245, "symmetry": "B", "area_percent_of_strongest": null, "kinetic_energy_and_motion": "S 58%, Se 39%"}, {"frequency_cm-1": 264, "symmetry": "B", "area_percent_of_strongest": null, "kinetic_energy_and_motion": "S 64%, Se 30%"}, {"frequency_cm-1": 272, "symmetry": "A", "area_percent_of_strongest": null, "kinetic_energy_and_motion": "S 77%, Se 16%"}, {"frequency_cm-1": 320, "symmetry": "B", "area_percent_of_strongest": null, "kinetic_energy_and_motion": "S 85%"}, {"frequency_cm-1": 331, "symmetry": "A", "area_percent_of_strongest": null, "kinetic_energy_and_motion": "S 92%"}, {"frequency_cm-1": 348, "symmetry": "A", "area_percent_of_strongest": null, "kinetic_energy_and_motion": "S 91%"}, {"frequency_cm-1": 389, "symmetry": "B", "area_percent_of_strongest": null, "kinetic_energy_and_motion": "S 88%"}, {"frequency_cm-1": 467, "symmetry": "B", "area_percent_of_strongest": null, "kinetic_energy_and_motion": "B 76%, S 24%; stretches B–S"}, {"frequency_cm-1": 514, "symmetry": "B", "area_percent_of_strongest": null, "kinetic_energy_and_motion": "B 73%, S 25%; stretches B–S"}, {"frequency_cm-1": 524, "symmetry": "A", "area_percent_of_strongest": null, "kinetic_energy_and_motion": "B 85%; stretches B–S"}, {"frequency_cm-1": 557, "symmetry": "A", "area_percent_of_strongest": null, "kinetic_energy_and_motion": "B 96%; stretches B–S"}, {"frequency_cm-1": 611, "symmetry": "A", "area_percent_of_strongest": null, "kinetic_energy_and_motion": "B 84%, S 16%; stretches B–S"}, {"frequency_cm-1": 644, "symmetry": "B", "area_percent_of_strongest": null, "kinetic_energy_and_motion": "B 88%; stretches B–S"}], "optical_modes_by_where_symmetry_allows_them": {"Raman and infrared": "10A + 11B"}, "mean_electronic_permittivity": 9.44}, "structure": {"cell": {"a": 10.581, "b": 5.369, "c": 5.576, "beta": 122.32}, "sites": [["Au", "4c", 0.1214, 0, 0.8038], ["B", "4c", 0.1324, 0.5211, 0.3888], ["Se", "2a", 0, 0.7155, 0], ["S", "2b", 0, 0.3689, 0.5], ["S", "4c", 0.2295, 0.2528, 0.3184]], "relaxed_in": "r²SCAN", "starting_structure": "a guess, made by putting other elements into a known structure and scaling its cell"}, "ground_state": {"method": "r²SCAN", "program": "dft", "energy_above_hull_meV_per_atom": 252, "magnetic_order": "none"}, "notes_on_the_results": {"notes": ["By the unsettled areas, the line of largest area above 50 cm⁻¹, at 54 cm⁻¹ and of symmetry B, has an efficiency of 4081 × 10⁻⁹ per cm and steradian, and 40% of the area of all the transverse lines above 50 cm⁻¹. Together, they have 10322 × 10⁻⁹ per cm and steradian.", "No strongest line or area counts as a value, since the structure is unstable as calculated.", "In the vibration at 54 cm⁻¹, with the largest move of an atom taken as 0.1 Å, the first-order changes of length include −0.11 to +0.11 Å for Au–S (2.42 to 2.81 Å long, and changing most at 2.81) and −0.02 to +0.02 Å for Au–Se (2.59 Å long).", "For the three strongest lines by the unsettled areas, the sites with at least 15% of the kinetic energy are: Au (50%), Se (20%) and S2 (16%) in the B line at 54 cm⁻¹; B (96%) in the A line at 557 cm⁻¹; B (85%) in the A line at 524 cm⁻¹. An element's sites are numbered in the structure's order.", "With a least direct gap of only 1.89 eV in r²SCAN, the Raman strengths are rough, and in our test a gap of 1.2 eV gave ZnO the wrong strongest line. They grow fast as a gap narrows, so any error in the gap shows in them, and a laser of 2.33 eV that is near the real gap, or above it, gives other strengths, by resonance.", "An imaginary frequency means that in r²SCAN the crystal would distort along that vibration. Moving the atoms along the vibration at 24i cm⁻¹ would lower the space group to P1.", "Polar modes are given at their transverse frequencies, with only the Raman area that is scattered within about 15 cm⁻¹ of those. Their longitudinal and oblique waves scatter at other frequencies, up to 663 cm⁻¹, and are left out of the lines, the total and the shares.", "The remaining notes are on the crystal's structure and ground state.", "The crystal's relaxation moved far from the starting structure.", "Started from a learned potential's guess instead, DFT relaxes the crystal into another form, with space group C2 and 16.65 Å³ per atom, which is 5 meV per atom lower, and which the energy above the hull doesn't count."]}, "run_times": {"this_property": ["r²SCAN DFPT Γ-point phonons, permittivity and Born charges with their ground state (8 atoms, 120 k-points, 294-point k-mesh for the density and further k-points of its own for the field's response): 76 s on 16 vCPUs (Intel Xeon).", "r²SCAN DFPT Γ-point phonons with their ground state (8 atoms, 432 k-points): 73 s on 16 vCPUs (Intel Xeon).", "r²SCAN DFPT Raman tensors and χ⁽²⁾ with their ground state (8 atoms, 100 k-points, 7×7×7 k-mesh for the density and further k-points of its own for the field's response): 3.3 min on 16 vCPUs (Intel Xeon).", "Together these used 92 vCPU-minutes."]}}